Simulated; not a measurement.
{"property": "segregation of a dopant, solute or vacancy to a planar fault", "host": "AlN", "host_structure": "wurtzite", "fault": "I1 stacking fault on (0 0 0 1)", "guest": "Ga on a site of Al, neutral", "series": ["Guests on sites of Al at the I1 stacking fault on (0 0 0 1) in wurtzite AlN"], "definition": "A segregation energy is that of the cell with the guest at a site, less that with it at the reference, 13.4 Å from the fault's middle. A negative one means that the fault binds the guest. The record is for this charge alone, which needn't be the stable one.", "method": "r²SCAN in our DFT code, with plane waves and PAW, in a fixed periodic cell of 264 sites, in which the faults lie 27 Å apart and the guest 10.8 Å from its images. The learned potential PET-MAD, which knows no charge, relaxed 24 starts, with the guest or its neighbours pushed off each site. r²SCAN relaxed every atom, from each ideal site, shaken and without symmetry. The plane waves faded out smoothly about a cutoff of 510 eV, with Gaussian smearing of 0.01 eV, and energies are taken to zero width. The k-mesh was 2×2×1, shifted off Γ. Our DFT code's search for lower electronic states ran on each final structure, and included magnetic ones. HSE06 and PBEsol repeated the main sites as single points on r²SCAN's structures, at 480 and 480 eV. The structures were scaled by 1.002 for PBEsol, which brings the pure host to that functional's own volume. As one of a random few per cent, r²SCAN's single points were repeated in VASP 6.6.1, at 520 eV and from our DFT code's moments. There is no spin–orbit coupling, and no vibration or temperature. Neighbours are listed out to 2.30 Å, or to 1.22 times the nearest one's distance if that is more.", "known_errors": "No segregation energy has been checked against a measurement. Wider or longer cells moved ten guests' energies by 0.003 eV (3%) on average, and at most by 0.019. A search with about three times the starts, and harder shakes, changed one of 32 cases drawn at random by over 0.01 eV: an interstitial H, by 0.08. None of those guests had a lone pair.", "segregation_energy_on_the_site_nearest_the_fault's_middle_eV": {"r2SCAN": -0.024, "HSE06": -0.023, "PBEsol": -0.021, "r2SCAN in VASP": -0.024}, "agreement": "The methods agree on the sign. They span 0.003, or 13% of their mean size.", "lowest_site_near_the_fault": {"height_ang": 1.55, "segregation_energy_eV": {"r2SCAN": -0.057, "HSE06": -0.055, "PBEsol": -0.055, "r2SCAN in VASP": -0.057}}, "sites": [{"height_ang": -0.96, "segregation_energy_eV": {"r2SCAN": -0.024, "HSE06": -0.023, "PBEsol": -0.021, "r2SCAN in VASP": -0.024}, "r2SCAN": {"without_the_guest": {"stacking": "cubic", "neighbours_ang": "3 N at 1.889, 1 N at 1.911", "bader_charge_e": 2.5}, "neighbours_ang": "3 N at 1.940, 1 N at 1.963", "move_off_the_site_ang": 0.01, "bader_charge_e": 1.65, "gap_on_a_mesh_that_misses_the_band_edges_eV": 5.24}}, {"height_ang": 1.55, "segregation_energy_eV": {"r2SCAN": -0.057, "HSE06": -0.055, "PBEsol": -0.055, "r2SCAN in VASP": -0.057}, "r2SCAN": {"without_the_guest": {"stacking": "hexagonal", "neighbours_ang": "3 N at 1.893, 1 N at 1.898", "bader_charge_e": 2.5}, "neighbours_ang": "3 N at 1.944, 1 N at 1.955", "move_off_the_site_ang": 0.01, "bader_charge_e": 1.64, "gap_on_a_mesh_that_misses_the_band_edges_eV": 5.27}}, {"height_ang": -3.45, "segregation_energy_eV": {"r2SCAN": -0.002}, "r2SCAN": {"without_the_guest": {"stacking": "hexagonal", "neighbours_ang": "3 N at 1.889, 1 N at 1.899", "bader_charge_e": 2.5}, "neighbours_ang": "3 N at 1.940, 1 N at 1.949", "move_off_the_site_ang": 0.01, "bader_charge_e": 1.66, "gap_on_a_mesh_that_misses_the_band_edges_eV": 5.22}}, {"height_ang": 4.04, "segregation_energy_eV": {"r2SCAN": 0.0}, "r2SCAN": {"without_the_guest": {"stacking": "hexagonal", "neighbours_ang": "3 N at 1.889, 1 N at 1.898", "bader_charge_e": 2.5}, "neighbours_ang": "3 N at 1.940, 1 N at 1.949", "move_off_the_site_ang": 0.01, "bader_charge_e": 1.66, "gap_on_a_mesh_that_misses_the_band_edges_eV": 5.23}}, {"height_ang": 11.52, "segregation_energy_eV": {"r2SCAN": 0.0}, "r2SCAN": {"without_the_guest": {"stacking": "hexagonal", "neighbours_ang": "3 N at 1.889, 1 N at 1.898", "bader_charge_e": 2.5}, "neighbours_ang": "3 N at 1.940, 1 N at 1.949", "move_off_the_site_ang": 0.01, "bader_charge_e": 1.66, "gap_on_a_mesh_that_misses_the_band_edges_eV": 5.25}}, {"height_ang": -13.41, "role": "the reference", "stands_at_eV": 0.0, "r2SCAN": {"without_the_guest": {"stacking": "hexagonal", "neighbours_ang": "3 N at 1.889, 1 N at 1.898", "bader_charge_e": 2.5}, "neighbours_ang": "3 N at 1.940, 1 N at 1.950", "move_off_the_site_ang": 0.01, "bader_charge_e": 1.66, "gap_on_a_mesh_that_misses_the_band_edges_eV": 5.24}}], "change_in_the_fault's_energy_for_each_percent_of_those_sites_mJ_per_m2": {"about": "It's an estimate for dilute guests spread at random, with no segregation. One part sums the energies on the 4 atomic planes of Al nearest the fault, and is uncertain by about 0.4, from the reference alone. The other is from the fault's own stress, as each per cent changes the lattice by +0.031%, taken as alike along all axes.", "r2SCAN": -1.1, "its_parts": {"from_the_sites": -1.6, "from_the_lattice": 0.5}}, "relaxation_volume_at_the_reference_from_the_cell's_pressure_r2SCAN_ang3": 1.9, "clean_fault_r2SCAN": {"energy_mJ_per_m2": 105, "expansion_along_the_normal_ang": 0.036, "volume_for_each_site_ang3": 10.42}, "perfect_crystal_r2SCAN": {"space_group": "P6_3mc (186)", "unstrained_cell_to_which_the_indices_refer": {"a_ang": 3.107, "b_ang": 3.107, "c_ang": 4.979, "alpha": 90.0, "beta": 90.0, "gamma": 120.0}, "bulk_modulus_at_fixed_shape_and_sites_GPa": 211, "unstrained_gap_eV": 4.91}, "structures_r2SCAN": {"about": "The atoms are those nearest the guest, in Å from it, with z along the fault's normal.", "cell_ang": [[9.321, -5.382, 0.0], [0.0, 10.763, 0.0], [-1.554, 0.897, 27.42]], "at_a_height_of_-0.96_ang": ["Ga 0.000 0.000 0.000", "N 0.000 1.839 -0.619", "N -1.592 -0.919 -0.619", "N 1.592 -0.919 -0.619", "N 0.000 0.000 1.963", "Al 0.000 1.799 -2.512", "Al -1.558 -0.899 -2.512", "Al 1.558 -0.899 -2.512", "N 0.000 0.000 -3.093", "Al -1.560 0.901 2.517", "Al 1.561 0.901 2.517", "Al 0.000 -1.802 2.517", "Al 1.560 2.699 -0.010", "Al 3.117 0.001 -0.010", "Al -1.557 -2.700 -0.010", "Al 1.557 -2.700 -0.010", "Al -3.117 0.001 -0.010", "Al -1.560 2.699 -0.010"], "at_the_reference": ["Ga 0.000 0.000 0.000", "N 1.592 0.919 -0.617", "N 0.000 -1.839 -0.617", "N -1.592 0.919 -0.617", "N 0.000 0.000 1.950", "Al 1.560 0.901 2.497", "Al 0.000 -1.802 2.497", "Al -1.561 0.901 2.497", "Al 1.558 0.899 -2.509", "Al 0.000 -1.799 -2.509", "Al -1.558 0.899 -2.509", "N 0.000 0.000 -3.091", "Al 1.558 2.699 -0.007", "Al 3.116 0.000 -0.007", "Al -1.558 -2.699 -0.007", "Al 1.558 -2.699 -0.007", "Al -3.116 0.000 -0.007", "Al -1.558 2.699 -0.007"]}, "run_times": ["r²SCAN relaxation of the perfect crystal, in our DFT code (4 atoms): 10 s on 8 vCPUs (AMD EPYC).", "r²SCAN relaxation of a fault, with single points of it and of the perfect crystal, in our DFT code (22 atoms): 43 s on 16 vCPUs (AMD EPYC).", "a search of a guest's sites and forms on the learned potential PET-MAD (264 atoms): 147 s on 16 vCPUs (AMD EPYC).", "r²SCAN runs of the wide cell without a guest, in our DFT code, 2 runs (264 atoms): 18 to 72 s each on 16 vCPUs (AMD EPYC, Intel Xeon).", "r²SCAN relaxation and single point of a guest at one site, in our DFT code, 6 runs (264 atoms): 211 to 592 s each on 16 vCPUs (AMD EPYC, Intel Xeon).", "HSE06 single points on r²SCAN's structures, in our DFT code (264 atoms): 2,335 s on 32 vCPUs (AMD EPYC 9755).", "PBEsol search for the perfect crystal's volume, in our DFT code (4 atoms): 4 s on 8 vCPUs (AMD EPYC).", "PBEsol single points on r²SCAN's structures, in our DFT code, 3 runs (264 atoms): 88 to 152 s each on 16 vCPUs (AMD EPYC, Intel Xeon)."]}